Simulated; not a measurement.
{"formula": "Ba2Ru3O9", "space_group": "I23", "property": "magnetic ground state among collinear orders", "method": {"name": "r²SCAN", "program": "dft", "known_error": "On oxides and halides that come out as metals without a U in our tests, it told rightly whether a magnet has a net moment or is an antiferromagnet in 25 of 44, and gave moments to 32 of 38 that have no magnetic order. Its competing phases and elements may have used any of our builds. Put on one zero, their energies agreed within 0.13 meV per atom in nine of ten, but about one magnetic run in fifty ended in another state."}, "notes": ["The moments are spins alone, and a site's is that within a sphere whose radius is about 0.4 of its atom's shortest bond. That holds only a third to three quarters of a 4d or 5d ion's spin.", "A label such as O1 counts that element's sites, in the structure's order.", "Without a U, r²SCAN can turn an insulating oxide or halide with moments into a metal.", "r²SCAN can give a metal moments that are too large, or that the real one lacks, and can choose the wrong order."], "caution": "Some of these results are doubtful; see the notes after them.", "structure": {"cell": {"a": 9.404}, "sites": [["Ba", "8c", 0.1881, 0.1881, 0.1881], ["Ru", "12e", 0.3495, 0.5, 0], ["O", "12d", 0.3515, 0, 0], ["O", "24f", 0.0156, 0.3507, 0.7066]], "relaxed_in": "r²SCAN", "starting_structure": "a guess, made by putting other elements into another crystal's structure, and relaxing or resizing it with learned potentials"}, "values": {"magnetic_order": "antiferromagnetic", "kind_of_order_is_decided_in_this_method": true, "net_moment_μB_per_formula_unit": 0.0, "site_moments_μB": {"Ru": [1.29, -1.29], "O1": [0.17, -0.17]}, "list_of_orders": [{"order": "the ground state's order (spins opposed in none of the Ru–Ru pairs at 2.83 Å, all at 3.58 Å and all at 6.91 Å)", "energy_meV_per_magnetic_atom": -157}, {"order": "spins opposed in none of the Ru–Ru pairs at 2.83 Å, 2/3 at 3.58 Å and none at 6.91 Å", "energy_meV_per_magnetic_atom": -105}, {"order": "spins opposed in none of the Ru–Ru pairs at 2.83 Å, 1/3 at 3.58 Å and all at 6.91 Å", "energy_meV_per_magnetic_atom": -49}, {"order": "spins opposed in all of the Ru–Ru pairs at 2.83 Å, half at 3.58 Å and all at 6.91 Å", "energy_meV_per_magnetic_atom": -42}, {"order": "parallel spins", "energy_meV_per_magnetic_atom": 0}]}, "ground_state": {"method": "r²SCAN", "program": "dft", "energy_above_hull_meV_per_atom": 0}, "notes_on_the_results": {"notes": ["By their coarse meshes of k-points, the list's energies can be several meV off.", "Spins are parallel out to 2.83 Å, and opposed in all of the Ru–Ru pairs at 3.58 Å. The spins form (111) layers 1.1 to 1.6 Å apart, two up and two down.", "This is the lowest state found from 17 collinear starts. The list's distances and energies, per Ru, are from rougher runs with fewer k-points, on one structure close to the final one. With the two compared states relaxed and with the full k-points, this state lies 112 meV per Ru below parallel spins. The list leaves out further states, from −42 up.", "The ground state leaves out spin–orbit coupling, which is strong on Ru, and can change or remove the moments, and with them the order and any gap."]}}